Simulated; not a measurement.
{"series": "Zr at the grain boundaries of Cu (fcc)", "what_changes": "the boundary", "about": "These values are gathered from the members' own records, and the series may have further members that aren't given here. A pair of members is compared in the methods that have both. The methods disagree on it if two put it in opposite orders, each by more than any stated margin, and it's otherwise too close to tell if one is within that margin. Signs are counted likewise. A percentage is null where the mean size is within the margin. Agreement between methods doesn't show that they're right.", "quantities": [{"quantity": "segregation energy, in eV: the guest's lowest form at the boundary less its lowest in the bulk, so negative where it's bound", "methods_and_checks": ["r²SCAN relaxations, from a learned potential's search, with the other methods as single points on those structures, scaled to their own lattices. They're at 0 K, with one guest in a small periodic cell. In our tests on 14 cases in metals, twice the area moved the lowest segregation energy by 0.04 eV on average (6% of the mean size, and at most 0.20 eV), and the change in the work of separation by 0.05 eV on average (5% of the mean size, and at most 0.39 eV). Harder searches on other potentials found a form over 0.05 eV lower, in the bulk or at the boundary, in none of 40 random cases, and on the faces in 1 of 40. This sort missed its lab check, of segregation energies in metals. Differences between guests' enthalpies in one metal were off by 0.43 eV, or 139% of their measured size. The median of three of our higher-energy boundaries stood for a polycrystal. Ours is the lowest site's energy at 0 K, while a measurement is made hot, and averages over many sites."], "members": [{"member": "Σ3 (111)[1-10] symmetric tilt boundary", "r²SCAN": 0.05, "PBEsol": 0.04, "RPBE": 0.03}, {"member": "Σ11 (113)[1-10] symmetric tilt boundary", "r²SCAN": -0.45, "PBEsol": -0.45, "RPBE": -0.36}, {"member": "Σ7 (111) twist boundary", "r²SCAN": -0.59, "PBEsol": -0.56, "RPBE": -0.47}, {"member": "Σ3 (112)[1-10] symmetric tilt boundary", "r²SCAN": -0.71, "PBEsol": -0.65, "RPBE": -0.57}, {"member": "Σ9 (114)[1-10] symmetric tilt boundary", "r²SCAN": -0.95, "PBEsol": -0.94, "RPBE": -0.77}, {"member": "Σ9 (111)/(-1-15)[1-10] asymmetric tilt boundary", "r²SCAN": -0.81, "PBEsol": -0.81, "RPBE": -0.66}, {"member": "Σ27 (115)[1-10] symmetric tilt boundary", "r²SCAN": -0.92, "PBEsol": -0.91, "RPBE": -0.73}, {"member": "Σ11 (332)[1-10] symmetric tilt boundary", "r²SCAN": -0.85, "PBEsol": -0.85, "RPBE": -0.67}, {"member": "Σ5 (001) twist boundary", "note": "A form that counts at the boundary moves three or more of the host's atoms by over 0.6 Å in this narrow cell, so its energy may depend on the coverage. In PBEsol, at the boundary, there's no value. Another form or spin state lies over 0.05 eV below r²SCAN's lowest there, in that method.", "r²SCAN": -0.86, "RPBE": -0.71}, {"member": "Σ13 (320)[001] symmetric tilt boundary", "r²SCAN": -1.29, "PBEsol": -1.28, "RPBE": -1.04}, {"member": "Σ9 (221)[1-10] symmetric tilt boundary", "r²SCAN": -0.75, "PBEsol": -0.74, "RPBE": -0.58}, {"member": "Σ19 (331)[1-10] symmetric tilt boundary", "r²SCAN": -0.77, "PBEsol": -0.75, "RPBE": -0.59}, {"member": "Σ13 (431)[-111] symmetric tilt boundary", "r²SCAN": -1.41, "PBEsol": -1.39, "RPBE": -1.12}, {"member": "Σ13 (510)[001] symmetric tilt boundary", "r²SCAN": -1.86, "PBEsol": -1.83, "RPBE": -1.5}, {"member": "Σ7 (321)[-111] symmetric tilt boundary", "r²SCAN": -1.26, "PBEsol": -1.25, "RPBE": -1.03}, {"member": "Σ5 (310)[001] symmetric tilt boundary", "r²SCAN": -1.71, "PBEsol": -1.69, "RPBE": -1.4}, {"member": "Σ17 (410)[001] symmetric tilt boundary", "r²SCAN": -1.8, "PBEsol": -1.77, "RPBE": -1.45}, {"member": "Σ5 (210)[001] symmetric tilt boundary", "r²SCAN": -1.11, "PBEsol": -1.08, "RPBE": -0.88}], "agreement": {"margin": 0.05, "all methods": {"on_each_member's_sign": {"agree": 17, "disagree": 0, "too_close_to_tell": 1}, "on_each_pair's_order": {"agree": 141, "disagree": 0, "too_close_to_tell": 12}}, "RPBE against r²SCAN": {"on_each_member's_sign": {"agree": 17, "disagree": 0, "too_close_to_tell": 1}, "on_each_pair's_order": {"agree": 141, "disagree": 0, "too_close_to_tell": 12}, "mean_difference": 0.197, "mean_absolute_difference_as_percent_of_the_mean_size": 19.8, "mean_absolute_difference_in_changes_between_members_as_percent_of_their_mean_size": 19.1}, "PBEsol against r²SCAN": {"on_each_member's_sign": {"agree": 16, "disagree": 0, "too_close_to_tell": 1}, "on_each_pair's_order": {"agree": 130, "disagree": 0, "too_close_to_tell": 6}, "mean_difference": 0.0165, "mean_absolute_difference_as_percent_of_the_mean_size": 1.7, "mean_absolute_difference_in_changes_between_members_as_percent_of_their_mean_size": 3.2}}}, {"quantity": "change in the ideal work of separation, in eV for each guest, when the boundary is parted into two free faces, with the guest in its lowest form on or just under either face", "methods_and_checks": ["r²SCAN relaxations, from a learned potential's search, with the other methods as single points on those structures, scaled to their own lattices. They're at 0 K, with one guest in a small periodic cell. In our tests on 14 cases in metals, twice the area moved the lowest segregation energy by 0.04 eV on average (6% of the mean size, and at most 0.20 eV), and the change in the work of separation by 0.05 eV on average (5% of the mean size, and at most 0.39 eV). Harder searches on other potentials found a form over 0.05 eV lower, in the bulk or at the boundary, in none of 40 random cases, and on the faces in 1 of 40. This sort passed its lab check, of the sign of a guest's effect on cohesion in metals. Most of those measurements are loose, and the size of the change is unchecked."], "members": [{"member": "Σ3 (111)[1-10] symmetric tilt boundary", "r²SCAN": -0.42, "PBEsol": -0.37, "RPBE": -0.04}, {"member": "Σ11 (113)[1-10] symmetric tilt boundary", "r²SCAN": -0.1, "PBEsol": -0.05, "RPBE": 0.1}, {"member": "Σ7 (111) twist boundary", "r²SCAN": 0.21, "PBEsol": 0.24, "RPBE": 0.46}, {"member": "Σ3 (112)[1-10] symmetric tilt boundary", "r²SCAN": 0.27, "PBEsol": 0.24, "RPBE": 0.38}, {"member": "Σ9 (114)[1-10] symmetric tilt boundary", "r²SCAN": 0.24, "PBEsol": 0.27, "RPBE": 0.4}, {"member": "Σ9 (111)/(-1-15)[1-10] asymmetric tilt boundary", "r²SCAN": 0.21, "PBEsol": 0.26, "RPBE": 0.38}, {"member": "Σ27 (115)[1-10] symmetric tilt boundary", "r²SCAN": 0.3, "PBEsol": 0.33, "RPBE": 0.43}, {"member": "Σ11 (332)[1-10] symmetric tilt boundary", "r²SCAN": 0.33, "PBEsol": 0.38, "RPBE": 0.54}, {"member": "Σ5 (001) twist boundary", "note": "A form that counts at the boundary moves three or more of the host's atoms by over 0.6 Å in this narrow cell, so its energy may depend on the coverage. In PBEsol, at the boundary, there's no value. Another form or spin state lies over 0.05 eV below r²SCAN's lowest there, in that method.", "r²SCAN": 0.48, "RPBE": 0.54}, {"member": "Σ13 (320)[001] symmetric tilt boundary", "r²SCAN": 0.83, "PBEsol": 0.87, "RPBE": 1.06}, {"member": "Σ9 (221)[1-10] symmetric tilt boundary", "r²SCAN": 0.27, "PBEsol": 0.31, "RPBE": 0.47}, {"member": "Σ19 (331)[1-10] symmetric tilt boundary", "r²SCAN": 0.2, "PBEsol": 0.2, "RPBE": 0.1}, {"member": "Σ13 (431)[-111] symmetric tilt boundary", "r²SCAN": 0.89, "PBEsol": 0.89, "RPBE": 0.64}, {"member": "Σ13 (510)[001] symmetric tilt boundary", "r²SCAN": 1.29, "PBEsol": 1.31, "RPBE": 1.3}, {"member": "Σ7 (321)[-111] symmetric tilt boundary", "r²SCAN": 0.79, "PBEsol": 0.79, "RPBE": 0.59}, {"member": "Σ5 (310)[001] symmetric tilt boundary", "r²SCAN": 1.12, "PBEsol": 1.16, "RPBE": 1.19}, {"member": "Σ17 (410)[001] symmetric tilt boundary", "r²SCAN": 1.25, "PBEsol": 1.3, "RPBE": 1.34}, {"member": "Σ5 (210)[001] symmetric tilt boundary", "r²SCAN": 0.65, "PBEsol": 0.67, "RPBE": 0.78}], "agreement": {"margin": 0.05, "all methods": {"on_each_member's_sign": {"agree": 16, "disagree": 1, "too_close_to_tell": 1}, "on_each_pair's_order": {"agree": 123, "disagree": 4, "too_close_to_tell": 26}}, "RPBE against r²SCAN": {"on_each_member's_sign": {"agree": 16, "disagree": 1, "too_close_to_tell": 1}, "on_each_pair's_order": {"agree": 125, "disagree": 4, "too_close_to_tell": 24}, "mean_difference": 0.103, "mean_absolute_difference_as_percent_of_the_mean_size": 29.9, "mean_absolute_difference_in_changes_between_members_as_percent_of_their_mean_size": 33.0}, "PBEsol against r²SCAN": {"on_each_member's_sign": {"agree": 16, "disagree": 0, "too_close_to_tell": 1}, "on_each_pair's_order": {"agree": 117, "disagree": 0, "too_close_to_tell": 19}, "mean_difference": 0.0276, "mean_absolute_difference_as_percent_of_the_mean_size": 5.7, "mean_absolute_difference_in_changes_between_members_as_percent_of_their_mean_size": 4.7}}}]}